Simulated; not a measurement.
{"formula": "CmTe2O5Br", "space_group": "I4/mmm", "property": "effective masses", "method": {"name": "r²SCAN+rVV10 without spin–orbit coupling or phonons, as the bare bands' conductivity masses, averaged over each edge's carriers at 300 K", "program": "The DFT code and BoltzTraP2 26.3.1", "known_error": "We have no test on magnets or on f bands, whose masses depend strongly on the functional."}, "notes": ["A carrier's mass is the harmonic mean over directions.", "The distance to the next band is the least at one k-point, among the states within 0.1 eV of the edge.", "The moments are held in their order, which a real crystal may have lost at 300 K. Another order, even of nearly the same energy, can halve or double a heavy mass.", "In reality an actinide's 5f bands are much changed by spin–orbit coupling and by correlation, which are left out, so the figures for any edge that is made of them are only a rough guide.", "Coordinates of k are in the reciprocal axes of the conventional cell.", "The remaining notes are on the crystal's structure and ground state.", "Nearly all the compounds of Cm from which the hull is built are copies of like elements' compounds, so a missing competing phase is likelier than usual.", "The gap in r²SCAN+rVV10 is typically 20 to 30% too narrow, by our tests.", "With spin–orbit coupling a gap in r²SCAN+rVV10 is usually too narrow, so it needn't be nearer the real one than the gap without.", "r²SCAN+rVV10 can choose the wrong magnetic order, or give one to a crystal that really has none."], "caution": "Some of these results are doubtful; see the notes after them.", "values": {"electron_mass_mₑ": 0.71, "electron_masses_by_direction_mₑ": {"in the ab plane": 0.59, "along c": 1.1}, "electron_density_of_states_mass_mₑ": 1.6, "effective_density_of_conduction_states_at_300_K_per_cm3": 5.3e+19, "conduction_bottom_at": "Γ", "distance_to_the_next_conduction_band_of_its_spin_eV": 0.26, "hole_mass_mₑ": 1.6, "hole_masses_by_direction_mₑ": {"in the ab plane": 1.2, "along c": 3.6}, "hole_density_of_states_mass_mₑ": 7.7, "effective_density_of_valence_states_at_300_K_per_cm3": 5.4e+20, "valence_top_at": "near k = (0.41, 0.17, 0)", "distance_to_the_next_valence_band_of_its_spin_eV": 0.0}, "structure": {"cell": {"a": 5.378, "c": 18.615}, "sites": [["Cm", "4d", 0, 0.5, 0.25], ["Te", "4e", 0, 0, 0.1053], ["Te", "4e", 0, 0, 0.3729], ["Br", "4c", 0, 0.5, 0], ["O", "4e", 0, 0, 0.2695], ["O", "16m", 0.2331, 0.2331, 0.1572]], "relaxed_in": "r²SCAN+rVV10", "starting_structure": "a guess, made by putting other elements into another crystal's structure, with its cell estimated from like compounds, by learned potentials and a fit to DFT's volumes"}, "ground_state": {"method": "r²SCAN+rVV10", "program": "dft", "energy_above_hull_meV_per_atom": 0, "magnetic_order": "antiferromagnetic"}, "notes_on_the_results": {"notes": ["HSE06 puts the valence top near k = (0.43, 0, 0), so the holes' masses may differ from these."]}, "run_times": {"this_property": ["r²SCAN+rVV10 single point with band energies, 6 runs (18 atoms, 147 k-points, spin-polarised): from 51 s (bands at 1 k-point) to 4.3 min (bands at 320 k-points) on 16 vCPUs (Intel Xeon), summing to 14 min.", "BoltzTraP2, band interpolation and Boltzmann transport (18 atoms, 12 bands, 443 irreducible k-points): 6 s on 4 vCPUs (Intel Xeon).", "Together these used 3.7 vCPU-hours."]}}